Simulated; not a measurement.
{"material": "Pnnm FeP₂(010) on P2₁/c ZrO₂(110)", "family": "junctions of semiconductors and insulators", "design": {"substrate": "ZrO2", "film": "FeP2", "fit": 1}, "method": "One abrupt interface between two stoichiometric slabs in vacuum, at 0 K, with the film strained to the substrate. Indices are on the axes of each space group's standard setting. Each crystal was relaxed beforehand in r²SCAN+rVV10 in VASP. The learned potential PET-MAD ranked its faces and endings, and with D3 chose the arrangement, and but for magnetic metals and some other magnets set the film's thinning and inner displacements and each slab's far face, which DFT holds as they are. r²SCAN+rVV10 in our DFT code (PAW, 480 eV, dipole correction) relaxed up to 6 Å on each side of the interface, and the same atoms of each slab alone, for up to three pairs of endings. The values are those of the pair with the highest work of separation less the cost of its two cuts, which is the potential's less what the bare slabs gain in DFT. Band edges are those of the unstrained bulk crystals in HSE06, plus any spin–orbit shift from r²SCAN in VASP, lined up by the atoms' potentials in each slab's middle, and followed to the interface along any field there.", "check_against_measurements": {"summary": "The valence offsets were compared with published measurements on 103 pairs, whatever face was measured, and the conduction offsets on 40, many of them derived from measured gaps. They were 0.91 and 0.93 eV off (root mean square). Half of the valence offsets were within 0.38 eV, but 19 missed by over 1 eV, and the worst by 3.9 eV. Sorted afterwards, those with a face that is said to be made neutral by a partly filled plane, or with a warning of a field, did no better than predicting no change, and those with a gap of over 6 eV were about 1.2 eV off. The work and the dipole are unchecked. About a fifth of the library was added after this comparison: most of its magnets, ordered alloys and semimetals, every crystal of over 24 atoms, and those with Pr, Nd or a noble gas.", "properties": {"valence offset": {"bar": "missed, with a mean error in a change of 0.92 eV, against a bar of 0.35 and 1.76 for predicting no change", "least_change_taken_as_resolved": "0.95 eV"}, "conduction offset": {"bar": "missed, with a mean error in a change of 0.70 eV, against a bar of 0.35 and 1.42 for predicting no change", "least_change_taken_as_resolved": "0.95 eV"}}}, "warnings": ["Nothing tests how far the two crystals would react in time, or whether this interface could be grown. Other faces, endings or oxygen contents can give very different values."], "caution": "Some of these results are doubtful; see the notes after them.", "substrate": {"formula": "ZrO2", "space_group": "P2_1/c", "lattice_lengths_A": [5.141, 5.22, 5.318], "face": "(110)", "cells_in_the_ending": 1, "outer_planes_before_relaxing": "ZrO₃, Zr at 0.5 Å, O at 0.8 Å, O at 1.5 Å", "on_the_relaxed_bare_face": "each element's outermost atom lies at a depth of 0.0 Å for O and 0.4 Å for Zr", "hse06_gap_eV": 5.2, "r2scan_rvv10_gap_without_spin_orbit_coupling_eV": 4.13, "spin_orbit_coupling_included": true, "bare_ionisation_energy_eV": 6.92, "bare_electron_affinity_eV": 1.71}, "film": {"formula": "FeP2", "space_group": "Pnnm", "lattice_lengths_A": [4.918, 5.621, 2.711], "face": "(010)", "cells_in_the_ending": 1, "outer_planes_before_relaxing": "P, Fe at 0.7 Å, P at 1.5 Å, P at 2.8 Å", "on_the_relaxed_bare_face": "each element's outermost atom lies at a depth of 0.0 Å for P and 1.0 Å for Fe", "note": "The lattice lengths are the unstrained crystal's, and the bare levels the strained film's.", "hse06_gap_eV": 1.61, "r2scan_rvv10_gap_without_spin_orbit_coupling_eV": 0.68, "spin_orbit_coupling_included": false, "bare_ionisation_energy_eV": 6.46, "bare_electron_affinity_eV": 4.85}, "fit": "6 cells of FeP₂(010) on 2 of ZrO₂(110), with [001] along [001], in 77.4 Å² and 264 atoms; the film is strained by +1.8% and −5.0% in the plane and +0.9% along its normal", "values": {"valence_offset_eV": 2.77, "conduction_offset_eV": -0.82, "work_of_separation_J_per_m2": 0.79, "shortest_distance_across_A": 1.63, "interface_dipole_eV": 2.32, "alignment": "straddling (type I), with the lower conduction edge in FeP₂ and the higher valence edge in FeP₂"}, "standard_errors": {}, "definitions": {"valence_offset_eV": "The film's valence edge less the substrate's.", "conduction_offset_eV": "The film's conduction edge less the substrate's.", "work_of_separation_J_per_m2": "The energy to part the interface into two relaxed slabs, with the film still strained.", "shortest_distance_across_A": "The shortest distance between an atom of the substrate and one of the film.", "interface_dipole_eV": "How far joining raises the film's levels against the substrate's, from where a common vacuum level puts them."}, "search": ["the learned potential PET-MAD, with D3's dispersion, relaxed 32 placings, and has a work of separation of 1.18 J/m² for this one", "ZrO₂ ends, before relaxing and in one cell of its face, in ZrO₃, Zr at 0.5 Å, O at 0.8 Å, O at 1.5 Å", "FeP₂ ends, before relaxing and in one cell of its face, in P, Fe at 0.7 Å, P at 1.5 Å, P at 2.8 Å"], "other_endings": [], "bonding": "shortest distance across 1.63 Å (P–O, the film's atom first); contacts within 1.17 times their covalent radii and 0.7 Å of both atoms' shortest: P–O 3.9 per nm² at 1.63–1.67 Å, P–Zr 5.2 per nm² at 2.51–3.18 Å, Fe–Zr 2.6 per nm² at 2.74–2.75 Å", "structure": {"cell_A": [[5.318, 0.0, 0.0], [-1.661, 14.559, 0.0], [0.0, 0.0, 53.76]], "symbols": "O O O Zr Zr O O Zr Zr O O O O O O Zr Zr O O Zr Zr O O O O O O Zr Zr O O Zr Zr O O O O O O Zr Zr O O Zr Zr O O O O O O Zr Zr O O Zr Zr O O O O O O Zr Zr O O Zr Zr O O O O O O Zr Zr O O Zr Zr O O O O O O Zr Zr O O Zr Zr O O O O O O Zr Zr O O Zr Zr O O O O O O Zr Zr O O Zr Zr O O O P Fe P P Fe P P Fe P P Fe P P Fe P P Fe P P Fe P P Fe P P Fe P P Fe P P Fe P P Fe P P Fe P P Fe P P Fe P P Fe P P Fe P P Fe P P Fe P P Fe P P Fe P P Fe P P Fe P P Fe P P Fe P P Fe P P Fe P P Fe P P Fe P P Fe P P Fe P P Fe P P Fe P P Fe P P Fe P P Fe P P Fe P P Fe P P Fe P P Fe P P Fe P P Fe P P Fe P P Fe P P Fe P P Fe P P Fe P P Fe P", "substrate_atoms": 120, "positions_from_the_learned_potential_A": [[2.78, 4.17, 7.09], [0.26, 4.27, 7.15], [3.08, 7.17, 7.22], [1.43, 2.59, 7.47], [1.54, 5.93, 7.59], [1.3, 0.49, 7.43], [-0.24, 2.27, 8.59], [4.1, 4.09, 8.72], [4.94, 0.22, 8.87], [2.44, 2.71, 9.12], [0.06, 5.82, 9.18], [2.69, 5.72, 9.3], [3.74, 0.65, 10.65], [1.09, 0.74, 10.73], [4.1, 3.64, 10.82], [1.44, 6.25, 10.96], [2.37, 2.4, 11.16], [1.44, 4.22, 11.4], [-0.31, 5.97, 12.13], [4.96, 0.51, 12.44], [-0.3, 3.96, 12.63], [2.35, 6.59, 12.74], [0.93, 2.19, 12.85], [3.59, 2.24, 12.9], [3.73, 4.42, 14.29], [1.07, 4.47, 14.35], [4.96, 0.07, 14.45], [2.3, 2.69, 14.56], [2.35, 6.15, 14.75], [2.3, 0.69, 15.06], [0.53, 2.43, 15.77], [-0.36, 4.26, 16.08], [0.53, 0.43, 16.27], [3.18, 3.06, 16.38], [0.93, 5.93, 16.49], [3.59, 5.98, 16.54], [4.56, 0.88, 17.93], [1.9, 0.94, 17.98], [-0.36, 3.81, 18.09], [2.3, 6.44, 18.2], [3.19, 2.61, 18.39], [2.3, 4.44, 18.7], [0.51, 6.17, 19.39], [0.46, 0.75, 19.65], [0.54, 4.16, 19.92], [3.16, 6.84, 20.08], [1.77, 2.41, 20.11], [4.42, 2.47, 20.19], [4.58, 4.65, 21.58], [1.92, 4.75, 21.66], [0.48, 0.22, 21.62], [3.13, 2.97, 21.85], [3.32, 6.27, 22.03], [3.18, 0.96, 22.35], [1.21, 2.57, 22.79], [0.42, 4.19, 23.6], [1.38, 0.54, 23.39], [3.81, 3.61, 23.73], [2.06, 6.05, 23.92], [-0.53, 6.21, 23.92], [1.95, 11.45, 7.09], [-0.57, 11.55, 7.15], [2.25, 14.45, 7.22], [0.6, 9.86, 7.47], [0.71, 13.21, 7.59], [0.47, 7.77, 7.43], [-1.07, 9.55, 8.59], [3.27, 11.36, 8.72], [4.11, 7.5, 8.87], [1.6, 9.99, 9.12], [-0.77, 13.1, 9.18], [1.86, 13.0, 9.3], [2.91, 7.93, 10.65], [0.26, 8.02, 10.73], [3.27, 10.92, 10.82], [0.61, 13.53, 10.96], [1.54, 9.68, 11.16], [0.61, 11.5, 11.4], [-1.14, 13.25, 12.13], [4.13, 7.79, 12.44], [-1.14, 11.24, 12.63], [1.52, 13.87, 12.74], [0.1, 9.46, 12.85], [2.76, 9.52, 12.9], [2.9, 11.7, 14.29], [0.24, 11.75, 14.35], [4.13, 7.35, 14.45], [1.47, 9.97, 14.56], [1.52, 13.43, 14.75], [1.47, 7.97, 15.06], [-0.31, 9.71, 15.77], [-1.19, 11.53, 16.08], [-0.3, 7.71, 16.27], [2.35, 10.33, 16.38], [0.1, 13.21, 16.49], [2.76, 13.26, 16.54], [3.73, 8.16, 17.93], [1.07, 8.22, 17.98], [-1.19, 11.09, 18.09], [1.47, 13.72, 18.2], [2.35, 9.89, 18.39], [1.47, 11.72, 18.7], [-0.34, 13.44, 19.37], [-0.35, 7.99, 19.7], [-0.31, 11.47, 19.86], [2.32, 14.1, 20.02], [0.96, 9.66, 20.15], [3.59, 9.72, 20.19], [3.7, 11.85, 21.56], [1.08, 11.99, 21.56], [-0.26, 7.46, 21.73], [2.29, 10.24, 21.77], [2.39, 13.68, 22.05], [2.48, 8.26, 22.49], [0.41, 9.91, 22.89], [-0.31, 11.89, 23.23], [0.72, 8.03, 23.42], [2.88, 10.9, 23.87], [0.99, 13.43, 23.67], [3.75, 13.49, 23.76], [1.54, 13.78, 46.67], [1.91, 0.8, 45.78], [3.32, 2.44, 45.14], [1.78, 0.06, 43.78], [3.36, 3.3, 43.05], [1.95, 1.71, 42.31], [1.44, 13.83, 40.99], [1.87, 0.89, 40.24], [3.29, 2.5, 39.49], [1.79, 0.07, 38.16], [3.36, 3.31, 37.41], [1.94, 1.7, 36.66], [1.44, 13.83, 35.32], [1.87, 0.89, 34.57], [3.29, 2.5, 33.82], [1.79, 0.07, 32.49], [3.36, 3.31, 31.74], [1.94, 1.7, 30.99], [1.46, 13.84, 29.68], [1.87, 0.88, 28.94], [3.32, 2.49, 28.15], [1.81, 0.03, 26.91], [3.46, 3.25, 26.09], [2.03, 1.71, 25.55], [1.21, 8.93, 46.67], [-0.08, 10.5, 45.78], [1.32, 12.15, 45.14], [-0.21, 9.77, 43.78], [1.37, 13.01, 43.05], [-0.04, 11.42, 42.31], [1.11, 8.98, 40.99], [-0.13, 10.59, 40.24], [1.29, 12.2, 39.49], [-0.2, 9.78, 38.16], [1.37, 13.02, 37.41], [-0.05, 11.41, 36.66], [1.11, 8.98, 35.32], [-0.13, 10.59, 34.57], [1.29, 12.2, 33.82], [-0.2, 9.78, 32.49], [1.37, 13.02, 31.74], [-0.05, 11.41, 30.99], [1.11, 8.99, 29.67], [-0.15, 10.59, 28.94], [1.29, 12.22, 28.19], [-0.26, 9.68, 26.95], [1.35, 12.98, 26.15], [0.02, 11.33, 25.65], [0.88, 4.08, 46.67], [-0.42, 5.65, 45.78], [0.99, 7.29, 45.14], [-0.54, 4.91, 43.78], [1.04, 8.16, 43.05], [-0.38, 6.57, 42.31], [0.78, 4.13, 40.99], [-0.46, 5.74, 40.24], [0.96, 7.35, 39.49], [-0.53, 4.92, 38.16], [1.03, 8.16, 37.41], [-0.39, 6.55, 36.66], [0.78, 4.13, 35.32], [-0.46, 5.74, 34.57], [0.96, 7.35, 33.82], [-0.53, 4.92, 32.49], [1.03, 8.16, 31.74], [-0.39, 6.55, 30.99], [0.79, 4.14, 29.68], [-0.46, 5.73, 28.92], [0.95, 7.33, 28.2], [-0.52, 4.86, 26.85], [0.97, 8.1, 26.14], [-0.49, 6.61, 25.54], [-1.12, 13.78, 46.67], [4.57, 0.8, 45.78], [0.66, 2.44, 45.14], [4.44, 0.06, 43.78], [0.71, 3.3, 43.05], [4.61, 1.71, 42.31], [-1.22, 13.83, 40.99], [4.53, 0.89, 40.24], [0.63, 2.5, 39.49], [4.45, 0.07, 38.16], [0.7, 3.31, 37.41], [4.6, 1.7, 36.66], [-1.22, 13.83, 35.32], [4.53, 0.89, 34.57], [0.63, 2.5, 33.82], [4.45, 0.07, 32.49], [0.7, 3.31, 31.74], [4.6, 1.7, 30.99], [-1.21, 13.84, 29.67], [4.54, 0.88, 28.92], [0.65, 2.51, 28.21], [4.48, 0.06, 26.84], [0.77, 3.33, 26.17], [4.83, 1.64, 25.34], [3.87, 8.93, 46.67], [2.58, 10.5, 45.78], [-1.34, 12.15, 45.14], [2.45, 9.77, 43.78], [-1.29, 13.01, 43.05], [2.61, 11.42, 42.31], [3.77, 8.98, 40.99], [2.53, 10.59, 40.24], [-1.37, 12.2, 39.49], [2.46, 9.78, 38.16], [-1.29, 13.02, 37.41], [2.61, 11.41, 36.66], [3.77, 8.98, 35.32], [2.53, 10.59, 34.57], [-1.37, 12.2, 33.82], [2.46, 9.78, 32.49], [-1.29, 13.02, 31.74], [2.61, 11.41, 30.99], [3.75, 9.0, 29.68], [2.51, 10.6, 28.9], [-1.37, 12.21, 28.19], [2.38, 9.74, 26.83], [-1.31, 12.96, 26.13], [2.65, 11.38, 25.4], [3.53, 4.08, 46.67], [2.24, 5.65, 45.78], [3.65, 7.29, 45.14], [2.12, 4.91, 43.78], [3.7, 8.16, 43.05], [2.28, 6.57, 42.31], [3.44, 4.13, 40.99], [2.2, 5.74, 40.24], [3.62, 7.35, 39.49], [2.13, 4.92, 38.16], [3.69, 8.16, 37.41], [2.27, 6.55, 36.66], [3.44, 4.13, 35.32], [2.2, 5.74, 34.57], [3.62, 7.35, 33.82], [2.13, 4.92, 32.49], [3.69, 8.16, 31.74], [2.27, 6.55, 30.99], [3.45, 4.12, 29.65], [2.21, 5.73, 28.91], [3.59, 7.35, 28.22], [2.17, 4.86, 26.82], [3.62, 8.15, 26.21], [2.27, 6.58, 25.47]], "relaxed_positions_A": [[2.78, 4.17, 7.09], [0.26, 4.27, 7.15], [3.08, 7.17, 7.22], [1.43, 2.59, 7.47], [1.54, 5.93, 7.59], [1.3, 0.49, 7.43], [-0.24, 2.27, 8.59], [4.1, 4.09, 8.72], [4.94, 0.22, 8.87], [2.44, 2.71, 9.12], [0.06, 5.82, 9.18], [2.69, 5.72, 9.3], [3.74, 0.65, 10.65], [1.09, 0.74, 10.73], [4.1, 3.64, 10.82], [1.44, 6.25, 10.96], [2.37, 2.4, 11.16], [1.44, 4.22, 11.4], [-0.31, 5.97, 12.13], [4.96, 0.51, 12.44], [-0.3, 3.96, 12.63], [2.35, 6.59, 12.74], [0.93, 2.19, 12.85], [3.59, 2.24, 12.9], [3.73, 4.42, 14.29], [1.07, 4.47, 14.35], [4.96, 0.07, 14.45], [2.3, 2.69, 14.56], [2.35, 6.15, 14.75], [2.3, 0.69, 15.06], [0.53, 2.43, 15.77], [-0.36, 4.26, 16.08], [0.53, 0.43, 16.27], [3.18, 3.06, 16.38], [0.93, 5.93, 16.49], [3.59, 5.98, 16.54], [4.56, 0.88, 17.93], [1.9, 0.94, 17.98], [-0.36, 3.81, 18.09], [2.3, 6.44, 18.2], [3.19, 2.61, 18.39], [2.3, 4.44, 18.7], [0.49, 6.17, 19.35], [0.46, 0.74, 19.67], [0.53, 4.17, 19.94], [3.13, 6.85, 20.08], [1.77, 2.41, 20.09], [4.42, 2.46, 20.18], [4.54, 4.68, 21.5], [1.89, 4.76, 21.66], [0.47, 0.22, 21.61], [3.13, 2.96, 21.84], [3.31, 6.25, 22.05], [3.18, 0.96, 22.33], [1.22, 2.57, 22.78], [0.45, 4.17, 23.63], [1.37, 0.55, 23.4], [3.84, 3.59, 23.65], [2.07, 6.04, 23.96], [-0.53, 6.2, 23.97], [1.95, 11.45, 7.09], [-0.57, 11.55, 7.15], [2.25, 14.45, 7.22], [0.6, 9.86, 7.47], [0.71, 13.21, 7.59], [0.47, 7.77, 7.43], [-1.07, 9.55, 8.59], [3.27, 11.36, 8.72], [4.11, 7.5, 8.87], [1.6, 9.99, 9.12], [-0.77, 13.1, 9.18], [1.86, 13.0, 9.3], [2.91, 7.93, 10.65], [0.26, 8.02, 10.73], [3.27, 10.92, 10.82], [0.61, 13.53, 10.96], [1.54, 9.68, 11.16], [0.61, 11.5, 11.4], [-1.14, 13.25, 12.13], [4.13, 7.79, 12.44], [-1.14, 11.24, 12.63], [1.52, 13.87, 12.74], [0.1, 9.46, 12.85], [2.76, 9.52, 12.9], [2.9, 11.7, 14.29], [0.24, 11.75, 14.35], [4.13, 7.35, 14.45], [1.47, 9.97, 14.56], [1.52, 13.43, 14.75], [1.47, 7.97, 15.06], [-0.31, 9.71, 15.77], [-1.19, 11.53, 16.08], [-0.3, 7.71, 16.27], [2.35, 10.33, 16.38], [0.1, 13.21, 16.49], [2.76, 13.26, 16.54], [3.73, 8.16, 17.93], [1.07, 8.22, 17.98], [-1.19, 11.09, 18.09], [1.47, 13.72, 18.2], [2.35, 9.89, 18.39], [1.47, 11.72, 18.7], [-0.35, 13.43, 19.36], [-0.36, 7.98, 19.72], [-0.31, 11.47, 19.88], [2.3, 14.09, 20.01], [0.97, 9.66, 20.15], [3.59, 9.72, 20.18], [3.69, 11.84, 21.57], [1.06, 11.99, 21.57], [-0.26, 7.44, 21.73], [2.28, 10.22, 21.79], [2.38, 13.68, 22.06], [2.49, 8.26, 22.5], [0.42, 9.9, 22.89], [-0.32, 11.89, 23.25], [0.72, 8.02, 23.43], [2.89, 10.92, 23.91], [0.98, 13.44, 23.68], [3.73, 13.5, 23.75], [1.54, 13.77, 46.74], [1.91, 0.79, 45.84], [3.31, 2.43, 45.21], [1.78, 0.05, 43.85], [3.36, 3.3, 43.12], [1.95, 1.7, 42.38], [1.44, 13.82, 41.06], [1.86, 0.88, 40.31], [3.28, 2.49, 39.56], [1.79, 0.06, 38.23], [3.36, 3.3, 37.48], [1.94, 1.69, 36.73], [1.44, 13.82, 35.39], [1.86, 0.88, 34.64], [3.28, 2.49, 33.89], [1.79, 0.06, 32.56], [3.36, 3.3, 31.81], [1.94, 1.69, 31.06], [1.46, 13.85, 29.74], [1.87, 0.87, 29.01], [3.31, 2.47, 28.23], [1.81, 0.04, 26.98], [3.44, 3.22, 26.17], [2.03, 1.69, 25.58], [1.21, 8.92, 46.74], [-0.09, 10.5, 45.84], [1.32, 12.14, 45.21], [-0.21, 9.76, 43.85], [1.37, 13.0, 43.12], [-0.05, 11.41, 42.38], [1.11, 8.97, 41.06], [-0.13, 10.58, 40.31], [1.29, 12.19, 39.56], [-0.2, 9.77, 38.23], [1.36, 13.01, 37.48], [-0.06, 11.4, 36.73], [1.11, 8.97, 35.39], [-0.13, 10.58, 34.64], [1.29, 12.19, 33.89], [-0.2, 9.77, 32.56], [1.36, 13.01, 31.81], [-0.06, 11.4, 31.06], [1.11, 8.98, 29.73], [-0.15, 10.58, 29.0], [1.29, 12.22, 28.25], [-0.24, 9.69, 26.97], [1.37, 13.0, 26.21], [0.05, 11.35, 25.66], [0.87, 4.07, 46.74], [-0.42, 5.64, 45.84], [0.99, 7.28, 45.21], [-0.55, 4.9, 43.85], [1.04, 8.15, 43.12], [-0.38, 6.56, 42.38], [0.77, 4.12, 41.06], [-0.46, 5.73, 40.31], [0.96, 7.34, 39.56], [-0.54, 4.91, 38.23], [1.03, 8.15, 37.48], [-0.39, 6.54, 36.73], [0.77, 4.12, 35.39], [-0.46, 5.73, 34.64], [0.96, 7.34, 33.89], [-0.54, 4.91, 32.56], [1.03, 8.15, 31.81], [-0.39, 6.54, 31.06], [0.78, 4.13, 29.76], [-0.47, 5.73, 28.97], [0.93, 7.31, 28.26], [-0.54, 4.85, 26.89], [0.94, 8.05, 26.17], [-0.5, 6.6, 25.6], [-1.12, 13.77, 46.74], [4.57, 0.79, 45.84], [0.65, 2.43, 45.21], [4.44, 0.05, 43.85], [0.7, 3.3, 43.12], [4.61, 1.7, 42.38], [-1.22, 13.82, 41.06], [4.52, 0.88, 40.31], [0.63, 2.49, 39.56], [4.45, 0.06, 38.23], [0.7, 3.3, 37.48], [4.6, 1.69, 36.73], [-1.22, 13.82, 35.39], [4.52, 0.88, 34.64], [0.63, 2.49, 33.89], [4.45, 0.06, 32.56], [0.7, 3.3, 31.81], [4.6, 1.69, 31.06], [-1.21, 13.84, 29.73], [4.53, 0.88, 28.98], [0.65, 2.51, 28.28], [4.51, 0.08, 26.89], [0.76, 3.33, 26.22], [4.88, 1.66, 25.36], [3.86, 8.92, 46.74], [2.57, 10.5, 45.84], [-1.34, 12.14, 45.21], [2.45, 9.76, 43.85], [-1.29, 13.0, 43.12], [2.61, 11.41, 42.38], [3.77, 8.97, 41.06], [2.53, 10.58, 40.31], [-1.37, 12.19, 39.56], [2.46, 9.77, 38.23], [-1.29, 13.01, 37.48], [2.6, 11.4, 36.73], [3.77, 8.97, 35.39], [2.53, 10.58, 34.64], [-1.37, 12.19, 33.89], [2.46, 9.77, 32.56], [-1.29, 13.01, 31.81], [2.6, 11.4, 31.06], [3.75, 8.99, 29.74], [2.51, 10.6, 28.95], [-1.38, 12.19, 28.23], [2.35, 9.75, 26.85], [-1.33, 12.95, 26.17], [2.66, 11.39, 25.44], [3.53, 4.07, 46.74], [2.24, 5.64, 45.84], [3.65, 7.28, 45.21], [2.11, 4.9, 43.85], [3.69, 8.15, 43.12], [2.28, 6.56, 42.38], [3.43, 4.12, 41.06], [2.2, 5.73, 40.31], [3.62, 7.34, 39.56], [2.12, 4.91, 38.23], [3.69, 8.15, 37.48], [2.27, 6.54, 36.73], [3.43, 4.12, 35.39], [2.2, 5.73, 34.64], [3.62, 7.34, 33.89], [2.12, 4.91, 32.56], [3.69, 8.15, 31.81], [2.27, 6.54, 31.06], [3.44, 4.12, 29.72], [2.2, 5.73, 28.97], [3.58, 7.33, 28.26], [2.16, 4.85, 26.86], [3.59, 8.15, 26.24], [2.26, 6.58, 25.52]], "largest_force_eV_per_A": 0.023}, "notes_on_the_results": {"warnings": ["The joined cell has next to no gap in r²SCAN, so the offsets depend on how the states there are filled."]}, "run_times": ["structure search with the learned potential PET-MAD and D3 (264 atoms): 465 s on 16 vCPUs (AMD EPYC).", "r²SCAN+rVV10 potentials and edges of a bulk crystal in our DFT code, 2 runs (6 to 12 atoms): 6 to 7 s each on 16 vCPUs (AMD EPYC).", "HSE06 band edges of a bulk crystal in our DFT code, 2 runs (6 to 12 atoms): 6 to 7 s each on 16 vCPUs (AMD EPYC).", "r²SCAN+rVV10 relaxation of a slab in our DFT code, 3 runs (120 to 264 atoms): 92 to 2,427 s each on 16 vCPUs (AMD EPYC).", "r²SCAN+rVV10 single point of a slab in our DFT code, 3 runs (120 to 264 atoms): 40 to 396 s each on 16 vCPUs (AMD EPYC)."]}